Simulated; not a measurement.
{"formula": "CsScThSe5", "space_group": "Cmcm", "property": "orbital make-up of the electronic states", "method": {"name": "r²SCAN+rVV10, with Löwdin's projections of the states", "program": "our DFT code", "known_error": "In our tests on 61 crystals, our DFT code and VASP agreed within 0.05 eV on a centre and 1 point on a share nine times in ten, but another choice of orbitals often changes a share by 10 to 60% of itself, and typically moves a centre by 0.1 eV, or by 0.3 for an early metal's d and 0.7 for a metal's p."}, "notes": ["Our DFT code projects the states on free atoms' orbitals, made orthogonal by Löwdin's method, and our own script averages over energy, so counts and shares are approximate.", "A shell's centre is the mean energy of the middle 80% of its filled states, over all its element's atoms, and its marks are the means around their 10% and 90% points. Its count includes its share of the bonds, so a formally empty shell has one too.", "Energies are from the valence-band top, and states are counted down to −12 eV, or −17 for Cs 5p, Sc 3d, Th 6d and Se 4p. A shell may have gaps between its marks, so its centre is a mean and needn't be a level. Weight in a distant band can pull a mark far out, and the centre too.", "The shares of the highest filled and the lowest empty state are means over any states that are degenerate with them. Those within 0.3 eV can differ, since a flatter band nearby can outweigh that state.", "In reality the 5f states of Th are much changed by spin–orbit coupling and by correlation, which are left out, so their figures are only a rough guide.", "The rest of the states lies in shells that aren't named, such as most elements' outer s, or in no orbital, as between the atoms. Most metals' empty p shells aren't projected on, so their neighbours' counts and shares take in part of that weight.", "The empty d shell of Cs isn't projected on, so the other atoms' shares take in part of that weight.", "The d shells of Sc and Th are wide enough to take in part of the neighbours' states, so their weight in the filled states can be too high.", "The f shell of Th is empty in the free atom, so its count is mixed in from other states, and its weight in the filled states depends much on the projection.", "r²SCAN puts the empty f levels of Th too low, so their share of the lowest empty states can be too high.", "These states are calculated without spin–orbit coupling, which would split Cs 5p, Se 4p, Th 5f and Th 6d.", "The remaining notes are on the crystal's structure and ground state.", "The gap in r²SCAN+rVV10 is typically 20 to 30% too narrow, by our tests."], "values": {"filled_shells": {"Cs 5p": {"electrons_per_atom": 6.0, "centre_eV": -8.12, "lower_mark_eV": -8.4, "upper_mark_eV": -7.8}, "Sc 3d": {"electrons_per_atom": 1.6, "centre_eV": null, "lower_mark_eV": null, "upper_mark_eV": -0.9}, "Th 6d": {"electrons_per_atom": 2.4, "centre_eV": null, "lower_mark_eV": null, "upper_mark_eV": -1.3}, "Th 5f": {"electrons_per_atom": 0.6, "centre_eV": -1.5, "lower_mark_eV": -4.4, "upper_mark_eV": -0.5}, "Se 4p": {"electrons_per_atom": 4.6, "centre_eV": -2.15, "lower_mark_eV": -4.0, "upper_mark_eV": -0.7}}, "shares_within_0.3_eV_of_the_valence_band_top_percent": {"Se 4p": 91, "Th 5f": 3, "Sc 3d": 2, "Th 6d": 1, "the rest": 3}, "shares_within_0.3_eV_of_the_conduction_band_bottom_percent": {"Se 4p": 46, "Th 6d": 20, "Sc 3d": 18, "Th 5f": 5, "the rest": 11}, "shares_of_the_highest_filled_state_percent": {"Se 4p": 96, "Th 5f": 1, "the rest": 3}, "shares_of_the_lowest_empty_state_percent": {"Th 6d": 53, "Sc 3d": 19, "Se 4p": 10, "Th 5f": 2, "the rest": 16}}, "structure": {"cell": {"a": 4.101, "b": 21.636, "c": 10.642}, "sites": [["Cs", "4c", 0, 0.1585, 0.25], ["Sc", "4a", 0, 0, 0], ["Th", "4c", 0, 0.3797, 0.25], ["Se", "4c", 0, 0.9784, 0.25], ["Se", "8f", 0, 0.2057, 0.6378], ["Se", "8f", 0, 0.4169, 0.5187]], "relaxed_in": "r²SCAN+rVV10", "starting_structure": "a guess, made by putting other elements into another crystal's structure, and relaxing or resizing it with learned potentials"}, "ground_state": {"method": "r²SCAN+rVV10", "program": "our DFT code", "energy_above_hull_meV_per_atom": 0, "magnetic_order": "none"}, "notes_on_the_results": {"notes": ["Part of Sc 3d lies far down, among the s bands, which pull its lower mark down to −7.8 eV, and can pull its centre too, which comes out at −2.12 eV, so neither is given as a value.", "Part of Th 6d lies far down, among the s bands, which pull its lower mark down to −12.1 eV, and can pull its centre too, which comes out at −3.59 eV, so neither is given as a value.", "The highest energy at which Cs 5p holds most of the states is −7.75 eV, and the next band begins 3.00 eV above that."]}, "run_times": {"this_property": ["Our DFT code, r²SCAN+rVV10 single point with density of states (16 atoms, 108 k-points, 1,176-point k-mesh for the density of states): 3.0 min on 16 vCPUs (Intel Xeon)."]}}